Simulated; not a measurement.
{"subject": "Diffusion of the Si interstitial along the coincidence interface of tetragonal MoSi2(110) with N-terminated WC-type TaN(0001)", "series": ["Interstitials diffusing along the coincidence interface of tetragonal MoSi2(110) with N-terminated WC-type TaN(0001), in which the moving element changes", "Diffusion of the Si interstitial along interfaces of MoSi2 (C11b), in which the liner or cap changes"], "method": "Plane-wave PAW r²SCAN, at a cutoff of 510 eV, with no spin–orbit coupling, zero-point energy, tunnelling or entropy. The periodic cell has 141 sites and one defect, 9.0 Å from its images. Its size is fixed, as are the atoms at its second interface, 14.3 Å away through the MoSi2 and 10.5 Å on the other side. The perfect crystal's cell has 81 sites, and meshes that are about as dense. The perfect crystal's lowest form was also relaxed in r²SCAN in a cell of 432 sites. That changes its lowest energy by -0.67 eV in r²SCAN, -0.54 eV in PBEsol and -0.50 eV in RPBE, and the segregation energies count from there. The perfect crystal's barriers are still the smaller cell's. A learned potential proposed the defect's forms and the hops between them, some of several atoms at once, from 4.5 Å into the MoSi2, where heights are negative, to 1.0 Å beyond the interface. An optimiser of ours then relaxed on r²SCAN's forces the forms that might be lowest, and the forms and saddles of the lowest routes, aiming at 0.03 eV/Å, on 6 k-points and with a Gaussian smearing of 0.25 eV. Those runs had no spin. Hops in which atoms pass from site to site in a ring round the cell, or that take an antisite about half its width from the rest of the defect, were left out. Each relaxed hop was traced from end to end, in steps that move no atom by more than about 1 Å, so a short one may have no points but its ends and its top. No frequencies were calculated. Each energy is a single point on 33 k-points, with a search for lower electronic states, extrapolated from a smearing of 0.15 eV. There the program solves a few k-points and interpolates to the rest, and the search's trials take a coarser mesh. The other methods are such single points on r²SCAN's deciding structures, on 33 k-points, scaled to their own volume of MoSi2: PBEsol (480 eV, lengths × 0.9978) and RPBE (480 eV, lengths × 1.0101). Lengths, charges and moments are r²SCAN's. A route is a chain of hops that carries the defect on without end, at least partly along the named direction, and its migration barrier is its highest point over that defect's lowest form. Forms with Si on the other element's site, beside an extra atom of that, were sought too, and a barrier counts from one if it's lowest. Hops to them weren't sought systematically, though any that turned up count, and that atom wasn't followed away. The clean interface has the crystal's composition, and a strongly bound defect may mean that a real one doesn't. Each migration barrier counts from the lowest state in its own cell, so where the interface binds the mover it can have a higher one than the crystal and still carry more.", "known_errors": "In random cases without a gap, a second search, twice as hard and on another potential, changed the easiest direction's value by 0.03 eV on average (2% of the mean value), and by over 0.1 eV in 4 of 32, and the other direction's by 0.02 eV on average (1% of the mean value), and by over 0.1 eV in 3 of 32. In tests, mostly of metals' grain boundaries, a new search in a cell of about twice the area changed the easiest direction's value by 0.15 eV on average (8% of the mean value), and by over 0.1 eV in 7 of 12, and the other direction's by 0.13 eV on average (6% of the mean value), and by over 0.1 eV in 3 of 11. One ordered boundary or interface at 0 K isn't a real one, which is more disordered and has many routes. In MoSi2 and WSi2 a defect's energy can converge slowly with the cell's size. So a weak binding's sign may differ at a lower coverage. ", "lab_check": "This sort missed its lab check, of activation energies along wires' interfaces. Differences between liners or caps were off by 0.39 eV, or 128% of their measured size. Real liners and caps are often amorphous, and ours are crystals.", "clean_interface": {"method": "r²SCAN", "surface_cells_of_wire_and_partner": [4, 9], "angle_between_their_shortest_lattice_vectors_deg": 0.1, "wire_strain_percent": 0, "partner_principal_strains_percent": [2.8, 2.5], "wire_thickness_A": 14.3, "partner_thickness_A": 10.6, "wire_atoms_in_a_full_layer": 12, "wire_atoms_added_at_the_interface": 6, "wires_outer_layers": [{"atoms": 6, "spacing_from_the_partners_first_layer_A": 1.35}, {"atoms": 12, "spacing_from_the_partners_first_layer_A": 3.45}], "pairs_across_the_interface": {"Mo-N": {"shortest_A": 2.06, "within_2.7_A": {"pairs_per_nm2": 8.5, "mean_A": 2.26}}, "Mo-Ta": {"shortest_A": 2.85, "within_3.89_A": {"pairs_per_nm2": 7.1, "mean_A": 3.18}}, "Si-N": {"shortest_A": 1.71, "within_2.18_A": {"pairs_per_nm2": 9.9, "mean_A": 1.8}}, "Si-Ta": {"shortest_A": 2.56, "within_3.37_A": {"pairs_per_nm2": 7.1, "mean_A": 2.83}}}, "work_of_parting_one_layer_within_the_wire_J_m2": 4.0, "found_by": "learned potentials' searches over translations and the number of the wire's formula units, with the lowest forms relaxed in r²SCAN. The orientation and termination were chosen, and the interface was kept sharp.", "antisites": "The clean interface already has Si near a site of the crystal's Mo (0.3 Å from the plane). Sites here are named by their atoms in the clean cell. So a guest or vacancy in such an atom's place is really on the other sublattice, and its binding includes that antisite's removal, while the other element in its place restores the crystal's order."}, "in_the_perfect_crystal": [{"defect": "the Si interstitial", "searched": {"PET-MAD": {"starts": 91, "forms": 2, "paths": 93}, "r²SCAN": {"forms": 1, "paths": 1, "further_tops_looked_at": 4}}, "forms": [{"form": "A", "atoms_between_sites": ["Si"], "Si_atom_farthest_off_a_site": {"neighbours_A": {"Si": [2.18, 2.18, 2.18, 2.18], "Mo": [2.52, 2.53, 2.53, 2.53]}, "next_atom_beyond_those_A": 3.62, "Voronoi_volume_A3": 10.6, "from_the_nearest_Si_site_A": 1.73}, "host_atoms_well_off_their_sites": 1, "over_the_lowest_form_eV": {"r²SCAN": 0.0}}], "main_hops": [{"hop": 1, "between_forms": ["A", "A"], "atoms_that_move_A": [["Si", 1.35], ["Si", 1.35]], "Si_at_the_top": {"neighbours_A": {"Si": [2.23, 2.23, 2.25, 2.33], "Mo": [2.41, 2.41, 2.52]}, "next_atom_beyond_those_A": 3.04, "Voronoi_volume_A3": 11.7}, "top_over_its_two_ends_eV": {"r²SCAN": [0.42, 0.42]}, "top_over_the_lowest_form_eV": {"r²SCAN": 0.42}}], "lowest_route_in_any_direction": {"hops_in_a_repeat": 1, "repeat_A": 3.2, "highest_hop": 1, "migration_barrier_eV": {"r²SCAN": 0.42, "PBEsol": 0.41, "RPBE": 0.38}}}], "at_the_interface": [{"defect": "the Si interstitial", "searched": {"PET-MAD": {"starts": 396, "forms": 62, "paths": 718}, "r²SCAN": {"forms": 12, "paths": 5, "further_tops_looked_at": 63}}, "forms": [{"form": "A", "atoms_between_sites": ["Si", "Si"], "Si_atom_farthest_off_a_site": {"height_A": -0.3, "neighbours_A": {"N": [1.73]}, "next_atom_beyond_those_A": 2.31, "Voronoi_volume_A3": 14.0, "from_the_nearest_Si_site_A": 1.71, "Bader_charge_e": 0.73}, "host_atoms_well_off_their_sites": 2, "over_the_lowest_form_eV": {"r²SCAN": 0.0}}, {"form": "B", "atoms_between_sites": ["Si", "Si"], "Si_atom_farthest_off_a_site": {"height_A": 0.37, "neighbours_A": {"N": [1.81, 1.81, 2.0]}, "next_atom_beyond_those_A": 2.68, "Voronoi_volume_A3": 12.0, "from_the_nearest_Si_site_A": 1.88, "Bader_charge_e": 2.0}, "host_atoms_well_off_their_sites": 2, "over_the_lowest_form_eV": {"r²SCAN": 0.04}}, {"form": "C", "atoms_between_sites": ["Si"], "Si_atom_farthest_off_a_site": {"height_A": -0.25, "neighbours_A": {"N": [1.75]}, "next_atom_beyond_those_A": 2.34, "Voronoi_volume_A3": 12.8, "from_the_nearest_Si_site_A": 2.07, "Bader_charge_e": 0.69}, "host_atoms_well_off_their_sites": 1, "over_the_lowest_form_eV": {"r²SCAN": 0.4}}, {"form": "D", "atoms_between_sites": ["Si", "Si"], "Si_atom_farthest_off_a_site": {"height_A": -0.09, "neighbours_A": {"N": [1.75]}, "next_atom_beyond_those_A": 2.4, "Voronoi_volume_A3": 12.9, "from_the_nearest_Si_site_A": 2.07, "Bader_charge_e": 0.79}, "host_atoms_well_off_their_sites": 2, "over_the_lowest_form_eV": {"r²SCAN": 0.6}}, {"form": "E", "atoms_between_sites": ["Si", "Si"], "Si_atom_farthest_off_a_site": {"height_A": -0.31, "neighbours_A": {"N": [1.73]}, "next_atom_beyond_those_A": 2.29, "Voronoi_volume_A3": 13.8, "from_the_nearest_Si_site_A": 1.98, "Bader_charge_e": 0.73}, "host_atoms_well_off_their_sites": 2, "over_the_lowest_form_eV": {"r²SCAN": 0.71}}, {"form": "F", "atoms_between_sites": ["Si", "Si"], "Si_atom_farthest_off_a_site": {"height_A": 0.37, "neighbours_A": {"N": [1.8, 1.84, 1.96]}, "next_atom_beyond_those_A": 2.68, "Voronoi_volume_A3": 12.0, "from_the_nearest_Si_site_A": 1.91, "Bader_charge_e": 2.02}, "host_atoms_well_off_their_sites": 2, "over_the_lowest_form_eV": {"r²SCAN": 0.77}}, {"form": "G", "atoms_between_sites": ["Si"], "Si_atom_farthest_off_a_site": {"height_A": 0.0, "neighbours_A": {"N": [1.81, 1.89]}, "next_atom_beyond_those_A": 2.46, "Voronoi_volume_A3": 12.3, "from_the_nearest_Si_site_A": 2.24, "Bader_charge_e": 1.42}, "host_atoms_well_off_their_sites": 1, "over_the_lowest_form_eV": {"r²SCAN": 0.8}}, {"form": "H", "atoms_between_sites": ["Si", "Si"], "Si_atom_farthest_off_a_site": {"height_A": 0.24, "neighbours_A": {"N": [1.77, 1.8]}, "next_atom_beyond_those_A": 2.45, "Voronoi_volume_A3": 12.7, "from_the_nearest_Si_site_A": 1.48, "Bader_charge_e": 1.7}, "host_atoms_well_off_their_sites": 2, "over_the_lowest_form_eV": {"r²SCAN": 0.87}}, {"form": "I", "atoms_between_sites": ["Si", "Si", "Si"], "Si_atom_farthest_off_a_site": {"height_A": -0.27, "neighbours_A": {"N": [1.72]}, "next_atom_beyond_those_A": 2.33, "Voronoi_volume_A3": 14.3, "from_the_nearest_Si_site_A": 1.74, "Bader_charge_e": 0.85}, "host_atoms_well_off_their_sites": 3, "over_the_lowest_form_eV": {"r²SCAN": 1.11}}], "main_hops": [{"hop": 1, "between_forms": ["B", "H"], "atoms_that_move_A": [["Si", 1.45]], "Si_at_the_top": {"height_A": -0.11, "neighbours_A": {"N": [1.74]}, "next_atom_beyond_those_A": 2.35, "Voronoi_volume_A3": 13.1, "Bader_charge_e": 0.95}, "top": "Its higher end, as no barrier was found between the two.", "top_over_its_two_ends_eV": {"r²SCAN": [0.82, 0.0]}, "top_over_the_lowest_form_eV": {"r²SCAN": 0.87}}, {"hop": 2, "between_forms": ["I", "E"], "atoms_that_move_A": [["Si", 0.75]], "Si_at_the_top": {"height_A": 0.29, "neighbours_A": {"N": [1.84, 1.94, 1.96]}, "next_atom_beyond_those_A": 2.48, "Voronoi_volume_A3": 12.3, "Bader_charge_e": 1.85}, "top": "Its higher end, as no barrier was found between the two.", "top_over_its_two_ends_eV": {"r²SCAN": [0.0, 0.4]}, "top_over_the_lowest_form_eV": {"r²SCAN": 1.11}}, {"hop": 3, "between_forms": ["I", "H"], "atoms_that_move_A": [["Si", 1.69], ["Si", 1.49]], "Si_at_the_top": {"height_A": -0.26, "neighbours_A": {"N": [1.72]}, "next_atom_beyond_those_A": 2.33, "Voronoi_volume_A3": 14.4, "Bader_charge_e": 0.86}, "top_over_its_two_ends_eV": {"r²SCAN": [0.05, 0.3]}, "top_over_the_lowest_form_eV": {"r²SCAN": 1.16}}, {"hop": 4, "between_forms": ["B", "E"], "atoms_that_move_A": [["Si", 2.6], ["Si", 1.64], ["Si", 0.81]], "Si_at_the_top": {"height_A": -0.25, "neighbours_A": {"N": [1.67]}, "next_atom_beyond_those_A": 2.22, "Voronoi_volume_A3": 15.1, "Bader_charge_e": 0.65}, "top_over_its_two_ends_eV": {"r²SCAN": [1.35, 0.69]}, "top_over_the_lowest_form_eV": {"r²SCAN": 1.4}}], "lowest_route_along_[-111]": {"hops_in_a_repeat": 4, "repeat_A": {"[-111]": 4.54, "the normal to [-111]": 7.84}, "highest_hop": 4, "migration_barrier_eV": {"r²SCAN": 1.4, "PBEsol": 1.18, "RPBE": 1.13}}, "lowest_route_along_the_normal_to_[-111]": {"hops_in_a_repeat": 4, "repeat_A": {"[-111]": 4.54, "the normal to [-111]": 7.84}, "highest_hop": 4, "migration_barrier_eV": {"r²SCAN": 1.4, "PBEsol": 1.18, "RPBE": 1.13}}}], "result": {"in the perfect crystal": {"migration_barrier_eV": {"r²SCAN": 0.42, "PBEsol": 0.41, "RPBE": 0.38}}, "along [-111]": {"migration_barrier_eV": {"r²SCAN": 1.4, "PBEsol": 1.18, "RPBE": 1.13}}, "along the normal to [-111]": {"migration_barrier_eV": {"r²SCAN": 1.4, "PBEsol": 1.18, "RPBE": 1.13}}, "segregation_energy_eV_negative_if_bound": {"r²SCAN": -5.96, "PBEsol": -5.98, "RPBE": -5.43}, "easiest_top_over_the_lowest_state_in_the_perfect_crystal_eV": {"r²SCAN": -4.57, "PBEsol": -4.8, "RPBE": -4.3}, "easiest_direction_less_the_perfect_crystal_eV": {"r²SCAN": 0.98, "PBEsol": 0.77, "RPBE": 0.74}, "agreement": "The methods agree on the sign. In r²SCAN, PBEsol and RPBE the migration barrier is higher along the interface. They span 0.24 eV, or 24% of the largest.", "with_the_segregation_energy_counted": {"about": "That difference plus the segregation energy is the change in the activation energy of the flux that this defect carries, while it's dilute and in equilibrium with the perfect crystal. A strongly bound one soon fills its sites, and then gains less. Another defect may carry more.", "easiest_direction_less_the_perfect_crystal_eV": {"r²SCAN": -4.99, "PBEsol": -5.21, "RPBE": -4.69}, "agreement": "The methods agree on the sign. In r²SCAN, PBEsol and RPBE that flux has a lower activation energy along the interface. They span 0.52 eV, or 10% of the largest."}, "log10_rates": {"about": "The common logarithm of (kT/h) exp(−E/kT), per second, with that migration barrier as E. The prefactor is assumed, and entropies and correlation are left out, so it may be off by a few powers of ten. It's for a defect that is already there.", "at_100_C": {"easiest direction": {"r²SCAN": -6.0, "PBEsol": -3.0, "RPBE": -2.4, "spread": 3.6}, "perfect crystal": {"r²SCAN": 7.2, "PBEsol": 7.4, "RPBE": 7.8, "spread": 0.6}}, "at_400_C": {"easiest direction": {"r²SCAN": 2.7, "PBEsol": 4.3, "RPBE": 4.7, "spread": 2.0}, "perfect crystal": {"r²SCAN": 10.0, "PBEsol": 10.1, "RPBE": 10.3, "spread": 0.3}}}}, "structures": {"of": "the Si interstitial, at the interface, relaxed in r²SCAN", "cell_A": [[9.0347, 0.0, 0.0], [4.4959, 7.8367, 0.0], [0.5034, -0.3891, 24.8409]], "interface_at_z_A": 12.42, "symbols": "Mo Mo Mo Mo Ta Ta Ta Ta Ta Ta Ta Ta Ta N N N N N N N N N Si Si Si Si Si Si Si Si Mo Mo Mo Mo Mo Mo Mo Mo Mo Mo Mo Mo Mo Mo Mo Mo Mo Mo Mo Mo N N N N N N N N N Ta Ta Ta Ta Ta Ta Ta Ta Ta N N N N N N N N N Ta Ta Ta Ta Ta Ta Ta Ta Ta N N N N N N N N N Mo Mo Si Si Si Si Si Si Si Si Si Si Si Si Si Si Si Si Si Si Si Si Si Si Si Si Si Si Si Si Si Si Si Si Si Si Si Si Si Si Si Si Si Si Si Si Si", "lowest_form_A": [[2.98, -0.02, 23.65], [7.5, -0.09, 23.97], [5.16, 3.94, 23.97], [9.79, 3.93, 23.94], [3.0, 3.5, 20.78], [1.52, 0.86, 20.77], [4.47, 6.08, 20.78], [9.02, 3.48, 20.84], [7.52, 0.87, 20.87], [10.54, 6.08, 20.79], [6.01, 3.48, 20.86], [4.5, 0.86, 20.8], [7.51, 6.12, 20.77], [10.51, 4.34, 21.98], [9.16, 1.66, 22.0], [12.02, 6.95, 21.99], [7.5, 4.51, 22.0], [5.9, 1.68, 22.08], [8.97, 6.95, 22.12], [4.48, 4.36, 21.99], [2.97, 1.72, 22.11], [6.0, 6.96, 22.06], [5.33, 1.34, 23.78], [2.99, 2.55, 23.76], [9.59, 1.34, 23.72], [7.54, 2.62, 24.21], [7.45, 5.04, 23.71], [5.28, 6.55, 23.71], [11.97, 5.19, 24.12], [9.71, 6.55, 23.77], [8.1, 6.26, 1.27], [12.63, 6.26, 1.35], [5.83, 2.33, 1.35], [10.37, 2.33, 1.27], [9.23, 4.3, 3.58], [4.72, 4.3, 3.57], [6.98, 0.39, 3.58], [2.46, 0.38, 3.55], [10.36, 2.35, 5.83], [5.84, 2.34, 5.84], [12.61, 6.28, 5.83], [8.1, 6.27, 5.82], [2.46, 0.38, 8.1], [6.97, 0.4, 8.12], [4.69, 4.31, 8.04], [9.23, 4.31, 8.1], [8.06, 6.31, 10.38], [12.63, 6.2, 10.28], [5.84, 2.49, 10.31], [10.37, 2.32, 10.31], [10.53, 4.25, 13.7], [9.15, 1.78, 13.73], [12.04, 6.92, 13.9], [7.49, 4.32, 13.8], [6.02, 1.69, 13.85], [9.0, 6.99, 13.75], [4.51, 4.35, 13.82], [2.87, 1.81, 13.76], [6.17, 7.04, 13.7], [3.02, 3.49, 15.07], [1.51, 0.86, 15.09], [4.53, 6.08, 15.07], [9.0, 3.49, 15.05], [7.57, 0.87, 15.1], [10.5, 6.05, 15.08], [6.01, 3.45, 15.06], [4.48, 0.9, 15.04], [7.52, 6.05, 15.11], [10.52, 4.35, 16.51], [9.03, 1.74, 16.54], [12.03, 6.96, 16.54], [7.52, 4.33, 16.52], [6.02, 1.72, 16.52], [9.02, 6.97, 16.51], [4.52, 4.36, 16.51], [3.01, 1.74, 16.52], [6.01, 6.95, 16.52], [3.0, 3.48, 17.93], [1.5, 0.86, 17.94], [4.5, 6.09, 17.93], [9.02, 3.47, 17.94], [7.53, 0.86, 17.96], [10.52, 6.09, 17.94], [6.01, 3.47, 17.94], [4.51, 0.87, 17.94], [7.51, 6.09, 17.94], [10.52, 4.35, 19.33], [9.03, 1.74, 19.36], [12.02, 6.96, 19.34], [7.52, 4.35, 19.35], [6.01, 1.74, 19.38], [9.03, 6.96, 19.34], [4.51, 4.35, 19.33], [3.01, 1.75, 19.34], [5.99, 6.96, 19.33], [8.74, 0.04, 12.5], [10.77, 6.39, 12.3], [10.36, 7.57, 1.3], [3.56, 1.01, 1.24], [5.87, 7.58, 1.18], [8.12, 1.0, 1.3], [8.14, 3.66, 1.4], [5.82, 4.97, 1.3], [3.6, 3.64, 1.3], [10.34, 4.93, 1.35], [11.51, 5.62, 3.56], [9.2, 6.91, 3.53], [6.98, 5.62, 3.54], [4.7, 6.91, 3.56], [9.26, 1.69, 3.55], [6.95, 2.98, 3.58], [4.72, 1.69, 3.58], [2.44, 2.98, 3.53], [3.59, 3.66, 5.8], [10.35, 4.96, 5.83], [8.11, 3.66, 5.83], [5.82, 4.95, 5.8], [5.84, 7.58, 5.81], [8.09, 1.03, 5.82], [10.36, 7.58, 5.82], [3.57, 1.03, 5.82], [4.71, 1.71, 8.08], [2.43, 2.98, 8.06], [9.24, 1.69, 8.09], [6.96, 3.01, 8.09], [7.01, 5.64, 8.01], [4.69, 6.93, 8.09], [11.48, 5.62, 8.11], [9.22, 6.91, 8.1], [5.72, -0.12, 10.31], [3.54, 1.09, 10.35], [5.81, 7.57, 10.43], [8.07, 1.13, 10.38], [8.2, 3.58, 10.3], [5.85, 5.11, 10.07], [3.54, 3.62, 10.29], [10.4, 4.86, 10.41], [7.62, 7.05, 12.65], [6.46, 1.12, 12.29], [4.66, 4.63, 12.13], [10.58, 2.63, 12.84], [7.08, 4.45, 12.12]], "top_of_the_easiest_route_A": [[2.98, -0.02, 23.65], [7.5, -0.09, 23.97], [5.16, 3.94, 23.97], [9.79, 3.93, 23.94], [3.0, 3.5, 20.78], [1.52, 0.86, 20.77], [4.47, 6.08, 20.78], [9.02, 3.48, 20.84], [7.52, 0.87, 20.87], [10.54, 6.08, 20.79], [6.01, 3.48, 20.86], [4.5, 0.86, 20.8], [7.51, 6.12, 20.77], [10.51, 4.34, 21.98], [9.16, 1.66, 22.0], [12.02, 6.95, 21.99], [7.5, 4.51, 22.0], [5.9, 1.68, 22.08], [8.97, 6.95, 22.12], [4.48, 4.36, 21.99], [2.97, 1.72, 22.11], [6.0, 6.96, 22.06], [5.33, 1.34, 23.78], [2.99, 2.55, 23.76], [9.59, 1.34, 23.72], [7.54, 2.62, 24.21], [7.45, 5.04, 23.71], [5.28, 6.55, 23.71], [11.97, 5.19, 24.12], [9.71, 6.55, 23.77], [8.1, 6.26, 1.27], [12.62, 6.26, 1.35], [5.82, 2.32, 1.34], [10.37, 2.33, 1.27], [9.22, 4.3, 3.57], [4.7, 4.29, 3.57], [6.97, 0.39, 3.57], [2.45, 0.38, 3.54], [10.34, 2.34, 5.82], [5.83, 2.34, 5.82], [12.59, 6.27, 5.82], [8.07, 6.26, 5.82], [2.42, 0.4, 8.1], [6.96, 0.38, 8.09], [4.66, 4.32, 8.06], [9.21, 4.29, 8.1], [8.06, 6.24, 10.29], [12.61, 6.23, 10.28], [5.77, 2.41, 10.2], [10.26, 2.38, 10.41], [10.47, 4.31, 13.72], [9.1, 1.83, 13.74], [12.04, 6.94, 13.91], [7.47, 4.45, 13.77], [6.05, 1.72, 13.86], [9.16, 6.96, 13.85], [4.49, 4.34, 13.81], [3.04, 1.72, 13.8], [6.07, 6.84, 13.71], [3.0, 3.47, 15.05], [1.52, 0.83, 15.04], [4.53, 6.07, 15.08], [8.97, 3.53, 15.1], [7.59, 0.9, 15.09], [10.54, 6.05, 15.12], [6.02, 3.47, 15.04], [4.54, 0.85, 15.06], [7.58, 6.12, 15.1], [10.52, 4.33, 16.52], [9.04, 1.74, 16.53], [12.05, 6.97, 16.56], [7.52, 4.36, 16.53], [6.04, 1.73, 16.52], [9.05, 6.97, 16.55], [4.52, 4.34, 16.5], [3.01, 1.73, 16.5], [6.02, 6.96, 16.52], [3.01, 3.47, 17.92], [1.51, 0.87, 17.92], [4.51, 6.09, 17.93], [9.03, 3.48, 17.95], [7.54, 0.87, 17.96], [10.53, 6.09, 17.95], [6.02, 3.48, 17.94], [4.53, 0.87, 17.94], [7.52, 6.1, 17.94], [10.53, 4.35, 19.33], [9.04, 1.74, 19.35], [12.03, 6.96, 19.34], [7.52, 4.36, 19.35], [6.02, 1.74, 19.38], [9.03, 6.97, 19.35], [4.51, 4.35, 19.33], [3.01, 1.75, 19.33], [6.0, 6.96, 19.32], [8.7, 0.02, 12.48], [10.66, 6.44, 12.37], [10.35, 7.57, 1.3], [3.56, 1.01, 1.24], [5.86, 7.58, 1.18], [8.12, 0.99, 1.3], [8.13, 3.66, 1.4], [5.81, 4.97, 1.3], [3.59, 3.63, 1.3], [10.33, 4.93, 1.35], [11.5, 5.62, 3.56], [9.19, 6.9, 3.53], [6.97, 5.62, 3.54], [4.69, 6.91, 3.56], [9.25, 1.69, 3.54], [6.94, 2.98, 3.57], [4.71, 1.69, 3.57], [2.43, 2.98, 3.54], [3.57, 3.66, 5.81], [10.33, 4.95, 5.83], [8.1, 3.66, 5.82], [5.81, 4.95, 5.81], [5.82, 7.57, 5.82], [8.08, 1.03, 5.81], [10.34, 7.57, 5.81], [3.55, 1.02, 5.8], [4.69, 1.72, 8.04], [2.39, 2.99, 8.07], [9.21, 1.69, 8.08], [6.94, 3.01, 8.07], [6.96, 5.63, 8.06], [4.67, 6.92, 8.1], [11.46, 5.61, 8.1], [9.2, 6.9, 8.06], [2.72, 1.49, 12.17], [3.69, 0.95, 10.24], [5.82, 7.5, 10.38], [7.99, 1.16, 10.37], [8.04, 3.69, 10.34], [5.9, 4.97, 10.25], [3.5, 3.65, 10.27], [10.35, 4.94, 10.41], [6.99, 5.68, 12.55], [6.37, 1.14, 12.26], [4.62, 4.67, 12.14], [9.76, 3.14, 12.63], [10.26, 7.63, 10.28]]}, "run_times": ["search for forms and paths on the learned potential PET-MAD (142 atoms): 11,342 s on 16 vCPUs (AMD EPYC).", "r²SCAN relaxations of forms, paths and saddles in the DFT code, 43 runs (82 to 142 atoms): 137 to 2,775 s each on 8 vCPUs (AMD EPYC, AMD EPYC 9755, Intel Xeon).", "search for forms and paths on the learned potential PET-MAD, 15 runs (82 to 142 atoms): 3 to 678 s each on 8 vCPUs (AMD EPYC, Intel Xeon).", "r²SCAN single point, with a search for lower electronic states, in the DFT code, 12 runs (142 atoms): 534 to 1,982 s each on 16 vCPUs (AMD EPYC, Intel Xeon, Intel Xeon 6975P-C, Intel Xeon Platinum 8488C).", "PBEsol stresses of the perfect crystal, for its lattice, in the DFT code (3 atoms): 20 s on 16 vCPUs (AMD EPYC).", "PBEsol single point, with a search for lower electronic states, in the DFT code, 3 runs (142 atoms): 237 to 704 s each on 16 vCPUs (AMD EPYC, Intel Xeon).", "RPBE stresses of the perfect crystal, for its lattice, in the DFT code (3 atoms): 19 s on 16 vCPUs (AMD EPYC).", "RPBE single point, with a search for lower electronic states, in the DFT code, 3 runs (142 atoms): 251 to 696 s each on 16 vCPUs (AMD EPYC, Intel Xeon, Intel Xeon 6975P-C).", "r²SCAN single point, with a search for lower electronic states, in the DFT code, 3 runs (141 to 433 atoms): 57 to 69 s each on one H100.", "PBEsol single point, with a search for lower electronic states, in the DFT code (141 atoms): 25 s on one H200.", "RPBE single point, with a search for lower electronic states, in the DFT code (141 atoms): 25 s on one H200.", "r²SCAN single point, with a search for lower electronic states, in the DFT code, 5 runs (81 to 82 atoms): 231 to 434 s each on 8 vCPUs (AMD EPYC, Intel Xeon).", "PBEsol single point, with a search for lower electronic states, in the DFT code, 5 runs (81 to 82 atoms): 78 to 184 s each on 8 vCPUs (AMD EPYC, Intel Xeon).", "RPBE single point, with a search for lower electronic states, in the DFT code, 5 runs (81 to 82 atoms): 99 to 190 s each on 8 vCPUs (AMD EPYC).", "r²SCAN relaxation (82 atoms): 74 s on 8 vCPUs (AMD EPYC).", "rev-vdW-DF2 stresses of the perfect crystal, for its lattice, in the DFT code (3 atoms): 36 s on 16 vCPUs (Intel Xeon).", "rev-vdW-DF2 single point, with a search for lower electronic states, in the DFT code, 2 runs (81 to 82 atoms): 112 to 113 s each on 8 vCPUs (AMD EPYC).", "r²SCAN relaxation (433 atoms): 16 s on one H100.", "PBEsol single point, with a search for lower electronic states, in the DFT code, 2 runs (432 to 433 atoms): 20 to 35 s each on one H100.", "RPBE single point, with a search for lower electronic states, in the DFT code, 2 runs (432 to 433 atoms): 19 to 32 s each on one H100.", "rev-vdW-DF2 single point, with a search for lower electronic states, in the DFT code, 2 runs (432 to 433 atoms): 23 to 34 s each on one H100."]}